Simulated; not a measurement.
{"film": "amorphous In–Ga–Zn oxide (In:Ga:Zn = 2:1:2)", "defect": "one H in an oxygen vacancy", "series": "Single H atoms in oxygen vacancies in amorphous In–Ga–Zn oxide (In:Ga:Zn = 2:1:2), from site to site", "method": "Plane-wave PAW DFT in our DFT code, at the one k-point (¼, ¼, ¼) and at the film's own fixed lattice. r²SCAN found the structures, with the middle of a smooth cutoff at 330 eV in the searches and then at 540 eV. HSE06, DD-PBE0 and HISS are single points at those structures, at 510 eV. DD-PBE0 has 1/ε∞ = 0.265 of exact exchange, by the film's calculated ε∞, and HISS is a double range-separated hybrid. An even number of electrons was relaxed without spin, and then tested for a lower magnetic state in r²SCAN, but in the hybrids only at saddles with a narrow gap. \"HSE06, relaxed\" is no single point, but has each structure converged again in HSE06. At each charge DFT relaxed starting structures about the site, and for a full shell that stayed there a learned potential proposed more. The lowest form at the site was taken, which needn't be the lowest in the cell. Where hops were searched, it then settled, step by step, into any lower minimum that it reaches with its electrons kept, either over less than 0.2 eV or, if that minimum is no hop away, by a way no higher than its lowest hop. Values are for the settled form unless they say otherwise. Only forms with the H on metal were searched, and a hydroxyl beside trapped electrons may lie lower. Further electrons count as the defect's if a metal within 4.2 Å of the H has a good share of them, so their trap may be a new bond beside it. Some starts at −1 moved metals or an O by 1 to 3 Å to make room for one, and how fast such a form arises is unknown. The learned potential followed up only the first round of those starts, and only where that gave a new or lower form. A hop moves an O or H by over 1.5 Å to another site, or changes what an H is bonded to. It keeps any trapped electrons at every minimum and saddle on its way, and in r²SCAN has a barrier back of at least 0.15 eV. Its barrier is r²SCAN's highest saddle over the start, with no zero-point energy or correction for images. Where it has several, those within 0.1 eV of that one were tested too, and some lower ones, as where its prefactor is large. Its rate adds the waiting time over any of them that lengthens the wait by a quarter or more in some method. An untested one may still be the slowest. A rate is along that one way, and counts no time in any minimum but the start. A hop's end may fall further. A single hop may be undone, so these aren't the activation energies of diffusion. Climbing-image nudged elastic bands (NEBs) ran towards the likeliest neighbouring minima. A saddle was sought at each hump, and any that converged was relaxed down both sides, until saddles, or NEBs with no hump, joined the two ends, or a few rounds had run. The lowest hops found are given, with each sort of end in turn. Rates are from harmonic transition-state theory with quantum modes and no thermal expansion, times Skodje and Truhlar's tunnelling factor for a parabolic barrier. A prefactor is one saddle's rate divided by exp(−barrier/kT), so it includes the zero-point energy, which the barrier leaves out. Every method's rate has r²SCAN's prefactor, in which any other mode within 15 cm⁻¹ of zero counts as 15. The modes are the whole cell's, at the lower cutoff. Structures and charges are r²SCAN's. In, Ga and Zn count as bonded to O within 2.65, 2.35 and 2.5 Å, and to H within 2.45, 2.2 and 2.25. A bond to O is broken or made if it passes that by 0.15 Å on both sides. Coordinates are in Å from the O, the vacant site, the H or the middle of two H.", "film's_making": "The film is modelled by 7 cubic, periodic and stoichiometric cells of 161 atoms, with no surface and no hydrogen of their own. A learned potential cooled each from a melt, at 10 K/ps from 1,900 to 700 K, at no pressure. 1 more of this film's cells was dropped for beginning to crystallise. r²SCAN relaxed the cells to zero pressure, though a cube keeps a shear stress of about 1 GPa, and aged them: it put a vacancy (neutral, and +2) or a proton at each O, or a hydride beside each metal atom, relaxed, undid that and relaxed again, and kept any form that was over 0.04 eV lower with no O–O or metal–metal bond. A wider search can still find lower ones. A sputtered or ALD film isn't made so, and its structure may differ.", "known_errors": "At 34 sites r²SCAN's search was repeated with twice the effort and another seed. Of their 50 lowest barriers, 37 stayed within 0.05 eV. The rest moved by a median of 24%, and three several-fold, mostly as the defect began in another form. At the full cutoff and with opposite finite differences, 12 hops' r²SCAN prefactors moved by 0.08 of a decade (root mean square; 20%), but the harmonic approximation itself wasn't tested. Converged again in cells eight times as large, in r²SCAN at the lower cutoff, 61 barriers moved by 0.10 eV (root mean square; 12% of their mean), and most where the defect rearranges the film widely. Nine more had saddles whose filled level lay over r²SCAN's conduction edge or within 0.3 eV of it, and at least four of those ionised. Even with their electrons kept at the defect, the nine fell by 25% on average (17% in HSE06 at those structures), and two by over 75%. At the same structures, 31 r²SCAN barriers differed in VASP by 0.05 eV (root mean square; 6%). Against the RPA at the same structures, 36 barriers of defects with H were on average 12% lower in r²SCAN, and 7 to 8% in HSE06 and DD-PBE0, while HISS's scattered by 12%. For 24 of bare vacancies, the root mean square difference was 5% in HSE06 and DD-PBE0, 10% in r²SCAN and 14% in HISS.", "lab_check": "We found no measured barrier or rate that is known to be this defect's, so these values are unchecked. Models of films' anneals and transistors' drift that were built on like calculations have missed their tests against measurements.", "cell": {"atoms": "In28 Ga14 Zn28 O91", "side_Å": 12.76, "film's_density_g/cm³": 6.03}, "site": "cell 5, site 157 (InGaZn), an O that was chosen at random, apart from its cell's others", "charges": [{"charge": "+1", "start": {"vacant_O_site_in_the_perfect_film": {"its_metals_(and_how_many_O_each_has)": "Ga at 1.80 Å (4 O), Zn at 1.96 Å (4 O), In at 2.10 Å (5 O)", "Bader_charge_e": -1.29, "electron's_potential_energy_over_the_mean_at_O_eV": -0.21}, "hydrogen_is": "H on metal", "hydrogen": [{"nearest_O_Å": 2.751, "its_metals": "Ga at 1.60 Å (3 O), In at 2.16 Å (4 O)", "Bader_charge_e": -0.44}]}, "search": "36 relaxations at neighbouring places, 27 NEBs and 30 saddles", "hops": [{"hop": "from H on metal to a hydroxyl", "saddles_on_the_way": 1, "H_moves_Å": [3.03], "film's_change": {"furthest_move": "Zn by 1.05 Å", "move_over_0.5_Å": "1 Zn and 1 In", "bonds_broken": "1 In–O and 1 Zn–O", "bonds_made": "1 Zn–O"}, "saddle": {"its_unstable_mode_moves_most": "H", "hydrogen": [{"nearest_O_Å": 1.426, "next_O_Å": 2.58, "between_those_O_Å": 2.91, "nearest_O's_metals": "Zn at 1.94 Å (4 O), Ga at 1.98 Å (5 O), In at 2.21 Å (5 O)", "its_metals": "Ga at 1.78 Å (3 O), Zn at 1.99 Å (4 O), In at 2.41 Å (4 O)", "Bader_charge_e": -0.05}], "atoms_within_3.5_Å_of_the_moving_H_xyz": "H 0.00 0.00 0.00; O 0.75 1.20 -0.17; Ga -1.62 -0.31 -0.68; Zn 0.23 1.01 1.69; In 0.31 -2.18 0.97; O -1.09 0.44 -2.29; O 2.17 -1.46 1.27; In 0.38 1.91 -2.23; O 0.01 -2.80 -1.03; O -3.01 0.74 -0.12; O -1.24 2.38 1.86; Ga 2.08 2.59 0.30; Zn 3.00 -1.39 -0.48; O -0.02 0.26 3.39; O 2.18 1.68 2.13; O -2.62 -1.64 -1.63", "imaginary_wavenumber_cm⁻¹": 1277}, "end": {"hydrogen_is": "a hydroxyl", "hydrogen": [{"nearest_O_Å": 0.971, "next_O_Å": 2.52, "between_those_O_Å": 3.23, "nearest_O's_metals": "Zn at 1.99 Å (4 O), Ga at 2.04 Å (5 O), In at 2.32 Å (5 O)", "Bader_charge_e": 0.58}], "trapped_electrons": {"in_a_bond_whose_level_is_mixed_with_r²SCAN's_highest_valence_state,_or_lies_under_it": "In with 3 O (and gains 0.57 e), Ga with 3 O (and gains 0.60 e)", "closest_of_those_metals": "In–Ga at 2.70 Å, against 3.42 in the perfect film"}}, "end_over_the_start_eV": {"r²SCAN": -0.19, "HSE06": -0.24, "DD-PBE0": -0.23, "HISS": -0.12}, "barrier_eV": {"r²SCAN": 1.49, "HSE06": 1.54, "DD-PBE0": 1.57, "HISS": 1.78, "HSE06, relaxed": 1.55}, "barrier's_range_across_methods": {"eV": 0.3, "percent_of_their_mean": 19}, "zero-point_change_eV": -0.1, "rates": {"100 °C": {"prefactor_THz": 450.0, "log10_of_the_rate_per_second": {"r²SCAN": -5.4, "HSE06": -6.1, "DD-PBE0": -6.6, "HISS": -9.5, "HSE06, relaxed": -6.2}, "range_in_decades": 4.0, "H's_rate_over_D's": 4.1}, "250 °C": {"prefactor_THz": 120.0, "log10_of_the_rate_per_second": {"r²SCAN": -0.2, "HSE06": -0.7, "DD-PBE0": -1.0, "HISS": -3.1, "HSE06, relaxed": -0.8}, "range_in_decades": 2.9, "H's_rate_over_D's": 2.2}, "400 °C": {"prefactor_THz": 77.0, "log10_of_the_rate_per_second": {"r²SCAN": 2.8, "HSE06": 2.4, "DD-PBE0": 2.1, "HISS": 0.5, "HSE06, relaxed": 2.3}, "range_in_decades": 2.2, "H's_rate_over_D's": 1.8}}, "notes": ["At the end, relaxing in HSE06 led to another structure, with a move of 1.2 Å, so that has no value."]}, {"hop": "from H on metal to a hydroxyl", "saddles_on_the_way": 2, "H_moves_Å": [3.17], "film's_change": {"furthest_move": "Zn by 1.36 Å", "move_over_0.5_Å": "2 Zn, 4 O and 3 In", "bonds_broken": "2 In–O and 2 Zn–O", "bonds_made": "1 Ga–O and 2 Zn–O"}, "saddle": {"its_unstable_mode_moves_most": "H", "hydrogen": [{"nearest_O_Å": 1.425, "next_O_Å": 2.83, "between_those_O_Å": 2.87, "nearest_O's_metals": "In at 2.01 Å (4 O), In at 2.15 Å (5 O)", "its_metals": "Ga at 1.83 Å (3 O), Zn at 2.04 Å (3 O), In at 2.27 Å (4 O)", "Bader_charge_e": -0.04}], "atoms_within_3.5_Å_of_the_moving_H_xyz": "H 0.00 0.00 0.00; O 0.24 -1.10 0.88; Ga -0.33 0.62 -1.69; Zn 0.98 1.77 0.31; In 2.04 -1.01 -0.01; O 1.51 1.18 2.08; O -1.56 2.02 -1.46; O 1.44 -1.68 -1.96; In 0.48 -0.46 2.91; O -1.23 -0.77 -2.62; O -3.04 -0.67 0.59; Zn -2.06 2.60 0.35; O 2.26 2.28 -0.98; O -1.51 -1.43 2.67; O -0.15 3.29 0.82; In -2.00 -2.61 0.90; Ga -0.30 -2.50 -2.31; O 0.55 1.11 -3.25", "imaginary_wavenumber_cm⁻¹": 1220}, "end": {"hydrogen_is": "a hydroxyl", "hydrogen": [{"nearest_O_Å": 1.036, "next_O_Å": 1.45, "between_those_O_Å": 2.48, "nearest_O's_metals": "Ga at 1.98 Å (4 O), In at 2.25 Å (5 O), In at 2.31 Å (6 O)", "Bader_charge_e": 0.64}], "trapped_electrons": {"of_the_highest_filled_level": "Ga with 3 O has 9% (and gains 0.58 e), Zn with 3 O has 6% (and gains 0.26 e), In with 4 O has 6% (and gains 0.39 e)", "closest_of_those_metals": "Ga–Zn at 2.63 Å, against 2.95 in the perfect film"}}, "end_over_the_start_eV": {"r²SCAN": -0.89, "HSE06": -1.06, "DD-PBE0": -1.04, "HISS": -0.91, "HSE06, relaxed": -1.05}, "barrier_eV": {"r²SCAN": 1.6, "HSE06": 1.77, "DD-PBE0": 1.83, "HISS": 2.3, "HSE06, relaxed": 1.76}, "barrier's_range_across_methods": {"eV": 0.7, "percent_of_their_mean": 38}, "zero-point_change_eV": -0.15, "rates": {"100 °C": {"prefactor_THz": 970.0, "log10_of_the_rate_per_second": {"r²SCAN": -6.6, "HSE06": -8.9, "DD-PBE0": -9.7, "HISS": -16.1, "HSE06, relaxed": -8.8}, "range_in_decades": 9.5, "H's_rate_over_D's": 3.7}, "250 °C": {"prefactor_THz": 220.0, "log10_of_the_rate_per_second": {"r²SCAN": -1.1, "HSE06": -2.7, "DD-PBE0": -3.2, "HISS": -7.8, "HSE06, relaxed": -2.6}, "range_in_decades": 6.8, "H's_rate_over_D's": 2.2}, "400 °C": {"prefactor_THz": 120.0, "log10_of_the_rate_per_second": {"r²SCAN": 2.1, "HSE06": 0.9, "DD-PBE0": 0.4, "HISS": -3.1, "HSE06, relaxed": 0.9}, "range_in_decades": 5.2, "H's_rate_over_D's": 1.8}}}, {"hop": "from H on metal to a hydroxyl", "saddles_on_the_way": 1, "H_moves_Å": [2.42], "film's_change": {"furthest_move": "O by 0.61 Å", "move_over_0.5_Å": "1 O", "bonds_broken": "1 In–O", "bonds_made": "1 Ga–O"}, "saddle": {"its_unstable_mode_moves_most": "H", "hydrogen": [{"nearest_O_Å": 1.258, "next_O_Å": 2.57, "between_those_O_Å": 2.9, "nearest_O's_metals": "Ga at 1.92 Å (4 O), Zn at 2.06 Å (4 O), In at 2.12 Å (4 O)", "Bader_charge_e": 0.12}], "atoms_within_3.5_Å_of_the_moving_H_xyz": "H 0.00 0.00 0.00; O 0.34 -1.09 -0.53; Ga -1.17 1.30 -0.03; In 0.64 -1.50 1.53; Ga -1.47 -1.64 -0.83; O -2.30 -0.05 -1.14; O -0.64 1.98 -1.70; Zn 1.35 -0.61 -2.27; O 2.27 -0.18 1.70; Zn 1.41 1.60 1.99; O 1.31 2.74 0.46; O -1.97 -2.36 0.76; O 2.91 0.28 -1.69; Zn 3.42 0.13 0.13", "imaginary_wavenumber_cm⁻¹": 1211}, "end": {"hydrogen_is": "a hydroxyl", "hydrogen": [{"nearest_O_Å": 0.989, "next_O_Å": 1.94, "between_those_O_Å": 2.88, "nearest_O's_metals": "Ga at 2.01 Å (5 O), Zn at 2.14 Å (4 O), In at 2.35 Å (4 O), In at 2.55 Å (6 O)", "Bader_charge_e": 0.58}], "trapped_electrons": {"of_the_highest_filled_level": "Ga with 3 O has 19% (and gains 0.63 e), In with 4 O has 14% (and gains 0.52 e)", "closest_of_those_metals": "Ga–In at 2.79 Å, against 3.42 in the perfect film"}}, "end_over_the_start_eV": {"r²SCAN": 0.81, "HSE06": 0.78, "DD-PBE0": 0.81, "HISS": 1.02, "HSE06, relaxed": 0.79}, "barrier_eV": {"r²SCAN": 1.68, "HSE06": 1.79, "DD-PBE0": 1.82, "HISS": 2.09, "HSE06, relaxed": 1.77}, "barrier's_range_across_methods": {"eV": 0.41, "percent_of_their_mean": 22}, "zero-point_change_eV": -0.07, "rates": {"100 °C": {"prefactor_THz": 510.0, "log10_of_the_rate_per_second": {"r²SCAN": -8.0, "HSE06": -9.4, "DD-PBE0": -9.9, "HISS": -13.5, "HSE06, relaxed": -9.3}, "range_in_decades": 5.5, "H's_rate_over_D's": 3.2}, "250 °C": {"prefactor_THz": 190.0, "log10_of_the_rate_per_second": {"r²SCAN": -1.9, "HSE06": -2.9, "DD-PBE0": -3.3, "HISS": -5.8, "HSE06, relaxed": -2.8}, "range_in_decades": 3.9, "H's_rate_over_D's": 2.0}, "400 °C": {"prefactor_THz": 130.0, "log10_of_the_rate_per_second": {"r²SCAN": 1.6, "HSE06": 0.8, "DD-PBE0": 0.5, "HISS": -1.5, "HSE06, relaxed": 0.8}, "range_in_decades": 3.1, "H's_rate_over_D's": 1.7}}}]}], "note_on_the_runs": "A run of rough relaxations has up to four, with the time of all and the steps of the longest.", "run_times": ["rough r²SCAN relaxations of a search, in our DFT code, 9 runs (161 atoms): 378 to 585 s each on 8 vCPUs (AMD EPYC).", "rough r²SCAN bands, with their saddles and descents, in our DFT code, 27 runs (161 atoms): 96 to 2,045 s each on 8 vCPUs (AMD EPYC).", "r²SCAN saddle search and single point, in our DFT code, 3 runs (161 atoms): 295 to 378 s each on 8 vCPUs (AMD EPYC).", "single points in HSE06, DD-PBE0, HISS, with the search for lower states, in our DFT code, 6 runs (161 atoms): 36 to 54 s each on one H200.", "HSE06 saddle search and single point, in our DFT code, 3 runs (161 atoms): 27 to 34 s each on one H200.", "r²SCAN relaxation and single point, in our DFT code, 3 runs (161 atoms): 202 to 260 s each on 8 vCPUs (AMD EPYC).", "HSE06 relaxation and single point, in our DFT code, 3 runs (161 atoms): 20 to 29 s each on one H200.", "the whole cell's rough r²SCAN force constants, by finite differences, in our DFT code, 4 runs (161 atoms): 152 to 189 s each on one H200."]}